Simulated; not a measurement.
{"formula": "PtIn6Si2O9", "space_group": "Fm-3m", "property": "elastic stiffness", "method": {"name": "r²SCAN, from the stresses under strains of about 1% with the atoms relaxed, at 0 K", "program": "dft", "known_error": "In our tests of r²SCAN on semiconductors and insulators without moments, the bulk modulus was typically 6% from the measured one (167 crystals), and the shear modulus 4%, mostly too high (57)."}, "notes": ["The constants are the independent ones, in Voigt's notation.", "The first three moduli are a polycrystal's, as Hill's means of Reuss's and Voigt's bounds, and they give the sound speeds and the Debye temperature. The hydrostatic bulk modulus is a single crystal's, in the limit of zero pressure. The minimum conductivity is Cahill's estimate of what vibrations alone would carry in the same solid fully disordered, at high temperature, and isn't the crystal's.", "An elastically stable crystal can still have unstable vibrations.", "The values leave out spin–orbit coupling.", "The remaining notes are on the crystal's structure and ground state.", "The gap of an oxide of Zn, Cd, In or tetravalent Sn in r²SCAN is often half the real one."], "values": {"bulk_modulus_GPa": 148, "shear_modulus_GPa": 62.0, "young_modulus_GPa": 163, "poisson_ratio": 0.32, "elastically_stable": true, "elastic_constants_GPa": {"C11": 201, "C12": 121, "C44": 82.9}, "density_g_per_cm3": 7.29, "hydrostatic_bulk_modulus_GPa": 148, "bulk_modulus_bounds_GPa": [148, 148], "shear_modulus_bounds_GPa": [58.2, 65.8], "universal_anisotropy_index": 0.65, "bulk_over_shear_modulus": 2.38, "young_moduli_along_x_y_z_GPa": [111, 111, 111], "linear_compressibilities_along_x_y_z_per_TPa": [2.26, 2.26, 2.26], "longitudinal_sound_speed_km_per_s": 5.62, "transverse_sound_speed_km_per_s": 2.92, "mean_sound_speed_km_per_s": 3.26, "debye_temperature_K": 406, "minimum_lattice_thermal_conductivity_W_per_m_K": 1.1}, "structure": {"cell": {"a": 9.959}, "sites": [["Pt", "4a", 0, 0, 0], ["In", "24e", 0.2607, 0, 0], ["Si", "8c", 0.25, 0.25, 0.25], ["O", "4b", 0.5, 0.5, 0.5], ["O", "32f", 0.3451, 0.3451, 0.3451]], "relaxed_in": "r²SCAN", "starting_structure": "a guess, made by putting other elements into another crystal's structure, and relaxing or resizing it with learned potentials"}, "ground_state": {"method": "r²SCAN", "program": "dft", "energy_above_hull_meV_per_atom": 0, "magnetic_order": "none"}, "run_times": {"this_property": ["r²SCAN relaxation in a fixed cell for the elastic constants, 2 runs (18 atoms, 4×4×4 k-mesh, 5 steps): 14 to 21 s each on 16 vCPUs."]}}